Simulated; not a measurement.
{"material": "P-1 In₄Sn₃O₁₂(001) on C2/m As₂Te₃(001)", "family": "junctions of semiconductors and insulators", "design": {"substrate": "As2Te3", "film": "In4Sn3O12", "fit": 1}, "method": "One abrupt interface between two stoichiometric slabs in vacuum, at 0 K, with the film strained to the substrate. Indices are on the axes of each space group's standard setting. Each crystal was relaxed beforehand in r²SCAN+rVV10 in VASP. The learned potential PET-MAD ranked its faces and endings, and with D3 chose the arrangement, and but for magnetic metals and some other magnets set the film's thinning and inner displacements and each slab's far face, which DFT holds as they are. r²SCAN+rVV10 in our DFT code (PAW, 480 eV, dipole correction) relaxed up to 6 Å on each side of the interface, and the same atoms of each slab alone, for up to three pairs of endings. The values are those of the pair with the highest work of separation less the cost of its two cuts, which is the potential's less what the bare slabs gain in DFT. Band edges are those of the unstrained bulk crystals in HSE06, plus any spin–orbit shift from r²SCAN in VASP, lined up by the atoms' potentials in each slab's middle, and followed to the interface along any field there.", "check_against_measurements": {"summary": "The valence offsets were compared with published measurements on 103 pairs, whatever face was measured, and the conduction offsets on 40, many of them derived from measured gaps. They were 0.91 and 0.93 eV off (root mean square). Half of the valence offsets were within 0.38 eV, but 19 missed by over 1 eV, and the worst by 3.9 eV. Sorted afterwards, those with a face that is said to be made neutral by a partly filled plane, or with a warning of a field, did no better than predicting no change, and those with a gap of over 6 eV were about 1.2 eV off. The work and the dipole are unchecked. About a fifth of the library was added after this comparison: most of its magnets, ordered alloys and semimetals, every crystal of over 24 atoms, and those with Pr, Nd or a noble gas.", "properties": {"valence offset": {"bar": "missed, with a mean error in a change of 0.92 eV, against a bar of 0.35 and 1.76 for predicting no change", "least_change_taken_as_resolved": "0.95 eV"}, "conduction offset": {"bar": "missed, with a mean error in a change of 0.70 eV, against a bar of 0.35 and 1.42 for predicting no change", "least_change_taken_as_resolved": "0.95 eV"}}}, "known_limit": "Our DFT code often warns that a k-mesh, which is shifted off Γ, lacks the crystal's symmetry. For 107 bulk crystals with that warning, the HSE06 gaps were within 0.1 eV of VASP's. Its effect on the slabs is untested.", "warnings": ["Spin–orbit coupling may close or invert As₂Te₃'s gap, which these edges don't allow for, so they may be out by a few tenths of an eV.", "Only those faces of In₄Sn₃O₁₂ that have small cells were tried, so it may have one of lower energy.", "In₄Sn₃O₁₂ is an ordered cell, which stands for a crystal whose mixed atoms are usually disordered.", "Nothing tests how far the two crystals would react in time, or whether this interface could be grown. Other faces, endings or oxygen contents can give very different values."], "caution": "Some of these results are doubtful; see the notes after them.", "substrate": {"formula": "As2Te3", "space_group": "C2/m", "lattice_lengths_A": [14.653, 4.022, 10.022], "face": "(001)", "cells_in_the_ending": 1, "outer_planes_before_relaxing": "As, Te at 1.0 Å, Te at 1.5 Å, As at 3.0 Å", "on_the_relaxed_bare_face": "each element's outermost atom lies at a depth of 0.0 Å for As and 0.8 Å for Te", "hse06_gap_eV": 0.67, "r2scan_rvv10_gap_without_spin_orbit_coupling_eV": 0.57, "spin_orbit_coupling_included": true, "bare_ionisation_energy_eV": 4.89, "bare_electron_affinity_eV": 4.23}, "film": {"formula": "In4Sn3O12", "space_group": "P-1", "lattice_lengths_A": [6.178, 6.266, 12.492], "face": "(001)", "cells_in_the_ending": 1, "outer_planes_before_relaxing": "InO₂, SnO at 0.7 Å, O at 1.5 Å, InO at 1.9 Å", "on_the_relaxed_bare_face": "each element's outermost atom lies at a depth of 0.0 Å for O, 0.4 Å for In and 1.2 Å for Sn", "note": "The lattice lengths are the unstrained crystal's, and the bare levels the strained film's.", "hse06_gap_eV": 2.78, "r2scan_rvv10_gap_without_spin_orbit_coupling_eV": 1.78, "spin_orbit_coupling_included": true, "bare_ionisation_energy_eV": 8.25, "bare_electron_affinity_eV": 5.47}, "fit": "3 cells of In₄Sn₃O₁₂(001) on 4 of As₂Te₃(001), with [110] along [010], in 117.9 Å² and 348 atoms; the film is strained by +3.2% and −0.3% in the plane and −1.6% along its normal", "values": {"valence_offset_eV": -2.9, "conduction_offset_eV": -0.78, "work_of_separation_J_per_m2": 0.65, "shortest_distance_across_A": 1.79, "interface_dipole_eV": 0.46, "alignment": "a broken gap (type III), with the lower conduction edge in In₄Sn₃O₁₂ and the higher valence edge in As₂Te₃"}, "standard_errors": {"valence_offset_eV": 0.2, "conduction_offset_eV": 0.2, "interface_dipole_eV": 0.2}, "definitions": {"valence_offset_eV": "The film's valence edge less the substrate's.", "conduction_offset_eV": "The film's conduction edge less the substrate's.", "work_of_separation_J_per_m2": "The energy to part the interface into two relaxed slabs, with the film still strained.", "shortest_distance_across_A": "The shortest distance between an atom of the substrate and one of the film.", "interface_dipole_eV": "How far joining raises the film's levels against the substrate's, from where a common vacuum level puts them.", "standard_errors": "Rough allowances for tied endings, a field in a slab, charge in r²SCAN's bands or a semimetal's gap on the k-mesh. They aren't statistical, and leave out the method's own error."}, "search": ["the learned potential PET-MAD, with D3's dispersion, relaxed 48 placings of 3 pairs of endings, and has a work of separation of 0.79 J/m² for this one", "As₂Te₃ ends, before relaxing and in one cell of its face, in As, Te at 1.0 Å, Te at 1.5 Å, As at 3.0 Å", "In₄Sn₃O₁₂ ends, before relaxing and in one cell of its face, in InO₂, SnO at 0.7 Å, O at 1.5 Å, InO at 1.9 Å"], "other_endings": ["in the same DFT with In₄Sn₃O₁₂ ending in SnO₂, InO at 0.6 Å, O at 1.4 Å, InO at 1.9 Å, which ranks 0.06 J/m² behind: valence offset −2.69 eV, conduction offset −0.57 eV, dipole +0.52 eV and work of separation 0.45 J/m², with a bare ionisation energy of 8.10 eV for In₄Sn₃O₁₂ and O–As nearest across (its joined cell's furthest atom, of Te, moved 0.79 Å; less sure, for charge in r²SCAN's own bands)", "in the same DFT with In₄Sn₃O₁₂ ending in InO, O at 0.5 Å, SnO at 1.3 Å, InO₂ at 1.9 Å (the cut goes through a plane of InO₂, and leaves it partly filled, with InO), which ranks 0.09 J/m² behind: valence offset −2.85 eV, conduction offset −0.74 eV, dipole +0.77 eV and work of separation 0.59 J/m², with a bare ionisation energy of 8.52 eV for In₄Sn₃O₁₂ and O–As nearest across (its joined cell's furthest atom, of Te, moved 1.02 Å; less sure, for a field in a slab and charge in r²SCAN's own bands)"], "bonding": "shortest distance across 1.79 Å (O–As, the film's atom first); contacts within 1.17 times their covalent radii and 0.7 Å of both atoms' shortest: O–As 2.5 per nm² at 1.79–1.85 Å, In–As 0.8 per nm² at 2.70 Å, In–Te 1.7 per nm² at 2.92–2.94 Å, Sn–As 0.8 per nm² at 2.93 Å, Sn–Te 0.8 per nm² at 3.02 Å", "structure": {"cell_A": [[8.043, 0.0, 0.0], [-4.022, 14.653, 0.0], [0.0, 0.0, 67.2]], "symbols": "As Te Te As Te Te As Te Te As As Te Te As Te Te As Te Te As As Te Te As Te Te As Te Te As As Te Te As Te Te As Te Te As As Te Te As Te Te As Te Te As As Te Te As Te Te As Te Te As As Te Te As Te Te As Te Te As As Te Te As Te Te As Te Te As As Te Te As Te Te As Te Te As As Te Te As Te Te As Te Te As As Te Te As Te Te As Te Te As As Te Te As Te Te As Te Te As O O In Sn O O In O O Sn O O In O In O Sn O O O O Sn O In O In O O Sn O O In O O Sn In O O O O In Sn O O In O O Sn O O In O In O Sn O O O O Sn O In O In O O Sn O O In O O Sn In O O O O In Sn O O In O O Sn O O In O In O Sn O O O O Sn O In O In O O Sn O O In O O Sn In O O O O In Sn O O In O O Sn O O In O In O Sn O O O O Sn O In O In O O Sn O O In O O Sn In O O O O In Sn O O In O O Sn O O In O In O Sn O O O O Sn O In O In O O Sn O O In O O Sn In O O O O In Sn O O In O O Sn O O In O In O Sn O O O O Sn O In O In O O Sn O O In O O Sn In O O", "substrate_atoms": 120, "positions_from_the_learned_potential_A": [[2.03, 6.98, 6.88], [0.0, 2.1, 7.72], [0.01, 5.91, 8.31], [2.01, 1.3, 9.69], [2.01, 3.81, 10.79], [-0.0, 0.3, 11.45], [-0.0, 2.82, 12.54], [-0.0, 5.44, 14.0], [2.01, 1.92, 14.47], [2.01, 4.35, 15.5], [-0.0, 0.54, 16.75], [-0.0, 2.98, 17.78], [0.0, 6.78, 18.25], [2.01, 2.07, 19.71], [2.01, 4.61, 20.8], [-0.0, 1.1, 21.45], [-0.0, 3.63, 22.53], [-0.0, 6.25, 23.99], [2.01, 2.73, 24.46], [2.01, 5.16, 25.49], [-0.0, 1.35, 26.74], [-0.0, 3.79, 27.77], [2.01, 0.26, 28.24], [2.01, 2.88, 29.7], [2.03, 5.46, 30.82], [-0.01, 1.84, 31.35], [0.07, 4.65, 32.48], [-0.16, 6.92, 34.05], [2.38, 3.74, 34.39], [2.17, 6.27, 35.01], [0.01, 14.3, 6.88], [-2.01, 9.43, 7.72], [-2.0, 13.23, 8.31], [-0.0, 8.63, 9.69], [0.0, 11.13, 10.79], [-2.01, 7.62, 11.45], [-2.01, 10.15, 12.54], [-2.01, 12.77, 14.0], [-0.0, 9.25, 14.47], [0.0, 11.68, 15.5], [-2.01, 7.87, 16.75], [-2.01, 10.3, 17.78], [-2.01, 14.11, 18.25], [0.0, 9.4, 19.71], [-0.0, 11.93, 20.8], [-2.01, 8.43, 21.45], [-2.01, 10.96, 22.53], [-2.01, 13.58, 23.99], [-0.0, 10.06, 24.46], [0.0, 12.49, 25.49], [-2.01, 8.68, 26.74], [-2.01, 11.11, 27.77], [0.0, 7.59, 28.24], [0.0, 10.21, 29.7], [-0.02, 12.67, 30.85], [-2.04, 9.23, 31.43], [-2.08, 11.69, 32.68], [-2.01, 14.42, 34.16], [-0.06, 10.68, 34.46], [-0.02, 13.15, 35.32], [6.05, 6.98, 6.88], [4.02, 2.1, 7.72], [4.04, 5.91, 8.31], [6.03, 1.3, 9.69], [6.03, 3.81, 10.79], [4.02, 0.3, 11.45], [4.02, 2.82, 12.54], [4.02, 5.44, 14.0], [6.03, 1.92, 14.47], [6.03, 4.35, 15.5], [4.02, 0.54, 16.75], [4.02, 2.98, 17.78], [4.02, 6.78, 18.25], [6.03, 2.07, 19.71], [6.03, 4.61, 20.8], [4.02, 1.1, 21.45], [4.02, 3.63, 22.53], [4.02, 6.25, 23.99], [6.03, 2.73, 24.46], [6.03, 5.16, 25.49], [4.02, 1.35, 26.74], [4.02, 3.79, 27.77], [6.03, 0.26, 28.24], [6.03, 2.88, 29.7], [6.24, 5.49, 30.61], [4.0, 1.98, 31.4], [4.04, 4.68, 32.45], [4.16, 7.29, 33.72], [7.09, 2.63, 35.61], [5.76, 4.72, 36.63], [4.04, 14.3, 6.88], [2.01, 9.43, 7.72], [2.02, 13.23, 8.31], [4.02, 8.63, 9.69], [4.02, 11.13, 10.79], [2.01, 7.62, 11.45], [2.01, 10.15, 12.54], [2.01, 12.77, 14.0], [4.02, 9.25, 14.47], [4.02, 11.68, 15.5], [2.01, 7.87, 16.75], [2.01, 10.3, 17.78], [2.01, 14.11, 18.25], [4.02, 9.4, 19.71], [4.02, 11.93, 20.8], [2.01, 8.43, 21.45], [2.01, 10.96, 22.53], [2.01, 13.58, 23.99], [4.02, 10.06, 24.46], [4.02, 12.49, 25.49], [2.01, 8.68, 26.74], [2.01, 11.11, 27.77], [4.02, 7.59, 28.24], [4.02, 10.21, 29.7], [3.98, 12.71, 30.82], [1.97, 9.15, 31.34], [1.88, 11.74, 32.54], [1.6, 14.34, 33.68], [4.02, 11.07, 34.78], [3.93, 13.6, 35.67], [0.43, 12.91, 60.32], [3.2, 11.81, 59.98], [3.9, 0.1, 59.9], [-3.39, 12.9, 59.11], [-2.28, 11.23, 59.52], [-2.23, 14.52, 58.99], [1.42, 2.36, 58.71], [3.05, 13.67, 58.12], [0.42, 14.39, 57.84], [-1.87, 10.56, 57.63], [-0.14, 11.55, 57.3], [-2.76, 12.43, 57.15], [-1.41, 14.18, 56.86], [2.32, 1.67, 56.67], [3.61, 12.92, 55.84], [-1.6, 9.88, 55.71], [0.6, 1.71, 55.36], [-0.25, 13.44, 55.24], [-2.9, 14.37, 55.2], [4.69, 11.68, 54.26], [2.03, 12.6, 54.23], [5.19, 9.68, 54.13], [-0.56, 11.34, 53.67], [-1.86, 13.12, 53.59], [-0.57, 14.62, 52.86], [3.19, 11.96, 52.57], [-3.45, 13.61, 52.25], [-2.05, 9.57, 52.21], [7.76, 0.79, 51.79], [1.4, 1.91, 51.43], [-1.25, 12.35, 51.21], [0.26, 13.97, 50.97], [4.06, 11.33, 50.67], [-3.99, 14.63, 49.93], [-2.82, 12.84, 49.91], [2.15, 1.63, 49.4], [-1.35, 14.21, 49.25], [5.27, 8.54, 49.22], [3.72, 12.56, 48.36], [-1.73, 11.78, 48.33], [-1.2, 9.71, 48.18], [-0.25, 13.15, 47.67], [0.92, 1.59, 47.65], [4.93, 9.77, 46.91], [4.71, 12.02, 46.61], [-1.82, 13.64, 46.37], [3.57, 14.31, 46.15], [1.24, 0.78, 45.79], [2.99, 11.54, 45.37], [0.37, 12.38, 45.33], [-2.24, 9.14, 45.01], [-2.5, 11.37, 44.72], [-1.21, 12.88, 43.99], [1.5, 0.0, 43.9], [3.8, 11.42, 43.45], [2.94, 13.39, 43.35], [0.28, 14.31, 43.32], [-0.2, 11.64, 42.31], [-2.84, 12.54, 42.31], [-3.68, 14.51, 42.25], [2.6, 1.5, 41.81], [1.33, 13.07, 41.76], [-1.39, 9.69, 40.87], [-1.7, 11.86, 40.66], [-0.28, 13.6, 40.33], [-2.89, 14.43, 40.29], [2.86, 0.79, 39.91], [4.51, 11.73, 39.58], [1.89, 2.49, 39.37], [3.52, 13.8, 39.07], [-0.93, 11.55, 38.51], [3.39, 0.22, 37.97], [0.34, 13.09, 38.35], [-2.91, 11.15, 37.56], [-2.18, 9.22, 37.6], [-3.35, 13.22, 37.29], [0.43, 3.14, 60.32], [3.2, 2.04, 59.98], [-0.12, 4.98, 59.9], [4.65, 3.13, 59.11], [5.76, 1.47, 59.52], [5.82, 4.75, 58.99], [5.45, 7.24, 58.71], [3.05, 3.9, 58.12], [0.42, 4.63, 57.84], [6.17, 0.79, 57.63], [-0.14, 1.78, 57.3], [5.28, 2.66, 57.15], [6.64, 4.41, 56.86], [-1.7, 6.56, 56.67], [3.61, 3.15, 55.84], [6.44, 0.12, 55.71], [4.62, 6.59, 55.36], [-0.25, 3.67, 55.24], [5.14, 4.6, 55.2], [4.69, 1.91, 54.26], [2.03, 2.83, 54.23], [1.17, 14.57, 54.13], [7.49, 1.57, 53.67], [6.18, 3.35, 53.59], [-0.57, 4.85, 52.86], [3.19, 2.19, 52.57], [4.6, 3.84, 52.25], [1.98, 14.45, 52.21], [3.74, 5.68, 51.79], [5.43, 6.8, 51.43], [6.79, 2.58, 51.21], [0.26, 4.2, 50.97], [4.06, 1.56, 50.67], [4.05, 4.87, 49.93], [5.22, 3.07, 49.91], [6.17, 6.51, 49.4], [6.7, 4.44, 49.25], [1.25, 13.43, 49.22], [3.72, 2.79, 48.36], [6.32, 2.01, 48.33], [2.82, 14.59, 48.18], [-0.25, 3.38, 47.67], [4.94, 6.48, 47.65], [4.93, 0.0, 46.91], [4.71, 2.26, 46.61], [6.22, 3.87, 46.37], [3.57, 4.54, 46.15], [5.26, 5.66, 45.79], [2.99, 1.77, 45.37], [0.37, 2.61, 45.33], [1.78, 14.03, 45.01], [5.54, 1.6, 44.72], [6.83, 3.11, 43.99], [5.53, 4.89, 43.9], [3.8, 1.65, 43.45], [2.94, 3.62, 43.35], [0.28, 4.54, 43.32], [-0.18, 1.87, 42.33], [5.21, 2.79, 42.34], [4.35, 4.77, 42.27], [-1.46, 6.36, 41.87], [1.33, 3.31, 41.76], [2.62, 14.54, 40.95], [6.35, 2.07, 40.73], [-0.28, 3.82, 40.29], [5.1, 4.7, 40.33], [-1.19, 5.65, 40.0], [4.53, 1.98, 39.62], [5.97, 7.39, 39.47], [3.42, 4.07, 39.1], [7.18, 1.59, 38.78], [-1.07, 4.88, 37.98], [0.3, 3.18, 38.31], [5.27, 1.46, 37.64], [1.94, 14.1, 37.62], [4.63, 3.6, 37.43], [4.46, 8.02, 60.32], [-0.83, 6.92, 59.98], [3.9, 9.87, 59.9], [0.63, 8.01, 59.11], [1.74, 6.35, 59.52], [1.8, 9.63, 58.99], [1.42, 12.13, 58.71], [-0.97, 8.78, 58.12], [4.44, 9.51, 57.84], [2.15, 5.67, 57.63], [3.88, 6.66, 57.3], [1.26, 7.55, 57.15], [2.62, 9.29, 56.86], [2.32, 11.44, 56.67], [-0.41, 8.03, 55.84], [2.42, 5.0, 55.71], [0.6, 11.48, 55.36], [3.77, 8.56, 55.24], [1.12, 9.48, 55.2], [0.66, 6.79, 54.26], [-1.99, 7.72, 54.23], [1.17, 4.8, 54.13], [3.47, 6.45, 53.67], [2.16, 8.23, 53.59], [3.45, 9.73, 52.86], [-0.83, 7.08, 52.57], [0.57, 8.72, 52.25], [1.98, 4.68, 52.21], [-0.29, 10.56, 51.79], [1.4, 11.68, 51.43], [2.77, 7.47, 51.21], [4.28, 9.08, 50.97], [0.04, 6.45, 50.67], [0.03, 9.75, 49.93], [1.2, 7.96, 49.91], [2.15, 11.4, 49.4], [2.67, 9.32, 49.25], [1.25, 3.66, 49.22], [-0.3, 7.68, 48.36], [2.3, 6.9, 48.33], [2.82, 4.82, 48.18], [3.77, 8.27, 47.67], [0.92, 11.36, 47.65], [0.91, 4.89, 46.91], [0.69, 7.14, 46.61], [2.2, 8.76, 46.37], [-0.46, 9.43, 46.15], [1.24, 10.55, 45.79], [-1.03, 6.65, 45.37], [4.39, 7.5, 45.33], [1.78, 4.26, 45.01], [1.52, 6.49, 44.72], [2.81, 7.99, 43.99], [1.5, 9.77, 43.9], [-0.22, 6.54, 43.45], [-1.08, 8.51, 43.35], [4.31, 9.43, 43.32], [3.83, 6.76, 42.34], [1.16, 7.67, 42.33], [0.34, 9.64, 42.23], [2.58, 11.24, 41.83], [5.38, 8.22, 41.78], [2.59, 4.8, 40.96], [2.32, 6.98, 40.73], [3.76, 8.72, 40.43], [1.12, 9.49, 40.29], [2.82, 10.55, 39.93], [0.53, 6.65, 39.63], [1.86, 12.27, 39.44], [-0.46, 8.91, 38.92], [3.23, 6.62, 38.64], [3.28, 9.87, 38.05], [4.39, 8.22, 38.5], [1.31, 6.51, 37.61], [1.72, 4.48, 37.76], [0.51, 8.29, 37.24]], "relaxed_positions_A": [[2.03, 6.98, 6.88], [0.0, 2.1, 7.72], [0.01, 5.91, 8.31], [2.01, 1.3, 9.69], [2.01, 3.81, 10.79], [-0.0, 0.3, 11.45], [0.0, 2.82, 12.54], [0.0, 5.44, 14.0], [2.01, 1.92, 14.47], [2.01, 4.35, 15.5], [0.0, 0.54, 16.75], [0.0, 2.98, 17.78], [0.0, 6.78, 18.25], [2.01, 2.07, 19.71], [2.01, 4.61, 20.8], [0.0, 1.1, 21.45], [0.0, 3.63, 22.53], [0.0, 6.25, 23.99], [2.01, 2.73, 24.46], [2.01, 5.16, 25.49], [0.0, 1.35, 26.74], [0.0, 3.79, 27.77], [2.01, 0.26, 28.24], [2.01, 2.88, 29.7], [2.04, 5.48, 30.75], [-0.0, 1.89, 31.39], [0.07, 4.65, 32.42], [-0.22, 6.93, 34.03], [2.3, 3.71, 34.37], [2.13, 6.26, 35.01], [0.01, 14.3, 6.88], [-2.01, 9.43, 7.72], [-2.0, 13.23, 8.31], [-0.0, 8.63, 9.69], [0.0, 11.13, 10.79], [-2.01, 7.62, 11.45], [-2.01, 10.15, 12.54], [-2.01, 12.77, 14.0], [0.0, 9.25, 14.47], [0.0, 11.68, 15.5], [-2.01, 7.87, 16.75], [-2.01, 10.3, 17.78], [-2.01, 14.11, 18.25], [0.0, 9.4, 19.71], [0.0, 11.93, 20.8], [-2.01, 8.43, 21.45], [-2.01, 10.96, 22.53], [-2.01, 13.58, 23.99], [0.0, 10.06, 24.46], [0.0, 12.49, 25.49], [-2.01, 8.68, 26.74], [-2.01, 11.11, 27.77], [0.0, 7.59, 28.24], [0.0, 10.21, 29.7], [-0.05, 12.69, 30.86], [-2.04, 9.24, 31.45], [-2.04, 11.65, 32.67], [-1.94, 14.42, 34.16], [-0.03, 10.62, 34.46], [0.02, 13.08, 35.33], [6.05, 6.98, 6.88], [4.02, 2.1, 7.72], [4.04, 5.91, 8.31], [6.03, 1.3, 9.69], [6.03, 3.81, 10.79], [4.02, 0.3, 11.45], [4.02, 2.82, 12.54], [4.02, 5.44, 14.0], [6.03, 1.92, 14.47], [6.03, 4.35, 15.5], [4.02, 0.54, 16.75], [4.02, 2.98, 17.78], [4.02, 6.78, 18.25], [6.03, 2.07, 19.71], [6.03, 4.61, 20.8], [4.02, 1.1, 21.45], [4.02, 3.63, 22.53], [4.02, 6.25, 23.99], [6.03, 2.73, 24.46], [6.03, 5.16, 25.49], [4.02, 1.35, 26.74], [4.02, 3.79, 27.77], [6.03, 0.26, 28.24], [6.03, 2.88, 29.7], [6.19, 5.49, 30.64], [4.01, 2.01, 31.43], [4.0, 4.64, 32.46], [4.19, 7.25, 33.84], [7.07, 2.61, 35.63], [5.76, 4.71, 36.6], [4.04, 14.3, 6.88], [2.01, 9.43, 7.72], [2.02, 13.23, 8.31], [4.02, 8.63, 9.69], [4.02, 11.13, 10.79], [2.01, 7.62, 11.45], [2.01, 10.15, 12.54], [2.01, 12.77, 14.0], [4.02, 9.25, 14.47], [4.02, 11.68, 15.5], [2.01, 7.87, 16.75], [2.01, 10.3, 17.78], [2.01, 14.11, 18.25], [4.02, 9.4, 19.71], [4.02, 11.93, 20.8], [2.01, 8.43, 21.45], [2.01, 10.96, 22.53], [2.01, 13.58, 23.99], [4.02, 10.06, 24.46], [4.02, 12.49, 25.49], [2.01, 8.68, 26.74], [2.01, 11.11, 27.77], [4.02, 7.59, 28.24], [4.02, 10.21, 29.7], [3.99, 12.72, 30.88], [1.99, 9.19, 31.38], [1.87, 11.74, 32.5], [1.65, 14.37, 33.71], [4.0, 11.12, 34.82], [4.0, 13.66, 35.67], [0.45, 12.9, 60.31], [3.21, 11.8, 59.97], [3.92, 0.1, 59.88], [-3.38, 12.9, 59.1], [-2.27, 11.23, 59.5], [-2.21, 14.51, 58.97], [1.44, 2.36, 58.69], [3.06, 13.66, 58.1], [0.43, 14.39, 57.82], [-1.86, 10.55, 57.61], [-0.13, 11.54, 57.28], [-2.75, 12.43, 57.13], [-1.39, 14.18, 56.84], [2.34, 1.67, 56.65], [3.63, 12.91, 55.82], [-1.59, 9.88, 55.69], [0.61, 1.7, 55.34], [-0.23, 13.44, 55.22], [-2.89, 14.36, 55.18], [4.7, 11.67, 54.25], [2.05, 12.6, 54.21], [5.21, 9.68, 54.11], [-0.54, 11.34, 53.66], [-1.85, 13.11, 53.57], [-0.56, 14.62, 52.85], [3.2, 11.96, 52.55], [-3.43, 13.61, 52.23], [-2.03, 9.57, 52.2], [7.77, 0.79, 51.77], [1.42, 1.91, 51.41], [-1.24, 12.35, 51.19], [0.27, 13.97, 50.95], [4.08, 11.33, 50.65], [-3.98, 14.63, 49.91], [-2.81, 12.84, 49.89], [2.16, 1.63, 49.39], [-1.34, 14.21, 49.23], [5.28, 8.54, 49.2], [3.74, 12.56, 48.34], [-1.71, 11.78, 48.32], [-1.19, 9.7, 48.16], [-0.24, 13.15, 47.65], [0.93, 1.59, 47.63], [4.94, 9.77, 46.9], [4.73, 12.02, 46.59], [-1.81, 13.64, 46.36], [3.58, 14.31, 46.14], [1.25, 0.77, 45.78], [3.01, 11.54, 45.35], [0.39, 12.38, 45.31], [-2.23, 9.14, 45.0], [-2.49, 11.37, 44.7], [-1.2, 12.87, 43.97], [1.52, -0.0, 43.89], [3.81, 11.42, 43.44], [2.95, 13.39, 43.34], [0.3, 14.31, 43.3], [-0.19, 11.64, 42.33], [-2.83, 12.54, 42.31], [-3.67, 14.51, 42.22], [2.61, 1.47, 41.81], [1.33, 13.05, 41.7], [-1.4, 9.71, 40.89], [-1.7, 11.87, 40.63], [-0.29, 13.58, 40.3], [-2.89, 14.43, 40.3], [2.87, 0.78, 39.89], [4.49, 11.72, 39.58], [1.88, 2.49, 39.42], [3.52, 13.81, 39.04], [-0.93, 11.47, 38.54], [3.37, 0.23, 37.97], [0.31, 13.05, 38.25], [-2.93, 11.14, 37.52], [-2.2, 9.19, 37.58], [-3.31, 13.24, 37.32], [0.45, 3.13, 60.31], [3.21, 2.04, 59.97], [-0.11, 4.98, 59.88], [4.67, 3.13, 59.1], [5.78, 1.46, 59.5], [5.83, 4.74, 58.97], [5.46, 7.24, 58.69], [3.06, 3.9, 58.1], [0.43, 4.62, 57.82], [6.19, 0.78, 57.61], [-0.13, 1.77, 57.28], [5.29, 2.66, 57.13], [6.65, 4.41, 56.84], [-1.68, 6.56, 56.65], [3.63, 3.14, 55.82], [6.46, 0.11, 55.69], [4.64, 6.59, 55.34], [-0.23, 3.67, 55.22], [5.16, 4.59, 55.18], [4.7, 1.9, 54.25], [2.05, 2.83, 54.21], [1.18, 14.56, 54.11], [7.5, 1.57, 53.66], [6.19, 3.34, 53.57], [-0.56, 4.85, 52.85], [3.2, 2.19, 52.55], [4.61, 3.84, 52.23], [1.99, 14.45, 52.2], [3.75, 5.67, 51.77], [5.44, 6.79, 51.41], [6.81, 2.58, 51.19], [0.27, 4.2, 50.95], [4.08, 1.56, 50.65], [4.07, 4.86, 49.91], [5.24, 3.07, 49.89], [6.18, 6.51, 49.39], [6.71, 4.44, 49.23], [1.26, 13.42, 49.2], [3.74, 2.79, 48.34], [6.33, 2.01, 48.32], [2.84, 14.59, 48.16], [-0.24, 3.38, 47.65], [4.95, 6.47, 47.63], [4.94, 0.0, 46.9], [4.73, 2.25, 46.59], [6.23, 3.87, 46.36], [3.58, 4.54, 46.14], [5.27, 5.66, 45.78], [3.01, 1.77, 45.35], [0.39, 2.61, 45.31], [1.79, 14.03, 45.0], [5.55, 1.6, 44.7], [6.85, 3.1, 43.97], [5.54, 4.88, 43.89], [3.81, 1.65, 43.44], [2.95, 3.62, 43.34], [0.3, 4.54, 43.3], [-0.17, 1.86, 42.34], [5.22, 2.79, 42.34], [4.36, 4.77, 42.24], [-1.45, 6.34, 41.87], [1.33, 3.29, 41.71], [2.63, 14.53, 40.95], [6.35, 2.06, 40.71], [-0.29, 3.82, 40.3], [5.1, 4.71, 40.32], [-1.18, 5.66, 39.97], [4.53, 1.98, 39.63], [5.96, 7.42, 39.51], [3.41, 4.1, 39.07], [7.18, 1.6, 38.79], [-1.08, 4.89, 37.98], [0.29, 3.18, 38.31], [5.24, 1.46, 37.62], [1.94, 14.12, 37.65], [4.62, 3.61, 37.42], [4.47, 8.02, 60.31], [-0.81, 6.92, 59.97], [3.92, 9.86, 59.88], [0.64, 8.01, 59.1], [1.76, 6.35, 59.5], [1.81, 9.63, 58.97], [1.44, 12.13, 58.69], [-0.96, 8.78, 58.1], [4.45, 9.51, 57.82], [2.16, 5.67, 57.61], [3.89, 6.66, 57.28], [1.27, 7.54, 57.13], [2.63, 9.29, 56.84], [2.34, 11.44, 56.65], [-0.39, 8.03, 55.82], [2.43, 5.0, 55.69], [0.61, 11.47, 55.34], [3.79, 8.56, 55.22], [1.14, 9.48, 55.18], [0.68, 6.79, 54.25], [-1.97, 7.71, 54.21], [1.18, 4.8, 54.11], [3.48, 6.45, 53.66], [2.17, 8.23, 53.57], [3.47, 9.73, 52.85], [-0.82, 7.07, 52.55], [0.59, 8.72, 52.23], [1.99, 4.68, 52.2], [-0.27, 10.56, 51.77], [1.42, 11.68, 51.41], [2.78, 7.46, 51.19], [4.29, 9.08, 50.95], [0.05, 6.45, 50.65], [0.05, 9.75, 49.91], [1.22, 7.95, 49.89], [2.16, 11.4, 49.39], [2.69, 9.32, 49.23], [1.26, 3.66, 49.2], [-0.29, 7.68, 48.34], [2.31, 6.9, 48.32], [2.84, 4.82, 48.16], [3.78, 8.26, 47.65], [0.93, 11.36, 47.63], [0.92, 4.88, 46.9], [0.71, 7.14, 46.59], [2.21, 8.75, 46.36], [-0.44, 9.42, 46.14], [1.25, 10.54, 45.78], [-1.01, 6.65, 45.35], [4.41, 7.5, 45.31], [1.79, 4.26, 45.0], [1.53, 6.48, 44.7], [2.83, 7.99, 43.97], [1.52, 9.77, 43.89], [-0.21, 6.53, 43.44], [-1.07, 8.5, 43.34], [4.32, 9.43, 43.3], [3.84, 6.76, 42.35], [1.17, 7.66, 42.33], [0.34, 9.65, 42.21], [2.59, 11.23, 41.83], [5.39, 8.2, 41.73], [2.6, 4.8, 40.96], [2.31, 6.98, 40.7], [3.74, 8.71, 40.42], [1.12, 9.49, 40.31], [2.81, 10.55, 39.91], [0.55, 6.62, 39.62], [1.82, 12.25, 39.43], [-0.48, 9.02, 38.89], [3.23, 6.59, 38.64], [3.27, 9.85, 38.05], [4.38, 8.2, 38.48], [1.31, 6.54, 37.56], [1.7, 4.49, 37.79], [0.61, 8.39, 37.32]], "largest_force_eV_per_A": 0.038}, "notes_on_the_results": {"warnings": ["The slab of In₄Sn₃O₁₂ carries a field, by which its levels are put 0.15 eV lower at the interface than in its middle. The values are less sure for that.", "In r²SCAN's narrower gaps the two crystals' bands overlap, so charge that passes between them may make the offsets too small.", "The joined cell has rearranged, moving an atom of Te in As₂Te₃ by 1.8 Å, and another search could end elsewhere.", "The crystals have begun to react or mix, and the values include that. These atoms have lost at least half of their shortest bonds to their own crystal, and are bonded to the other: 1 Te of As₂Te₃ (from As to In) and 1 As of As₂Te₃ (from Te to O)."]}, "run_times": ["structure search with the learned potential PET-MAD and D3 (348 atoms): 1,744 s on 16 vCPUs (AMD EPYC).", "r²SCAN+rVV10 potentials and edges of a bulk crystal in our DFT code, 2 runs (10 to 38 atoms): 6 to 14 s each on 16 vCPUs (AMD EPYC).", "HSE06 band edges of a bulk crystal in our DFT code (10 atoms): 19 s on 16 vCPUs (AMD EPYC).", "HSE06 band edges of a bulk crystal in our DFT code (38 atoms): 17 s on 60 vCPUs (AMD EPYC).", "r²SCAN+rVV10 relaxation of a slab in our DFT code, 3 runs (348 atoms): 1,283 to 1,761 s each on 60 vCPUs (Intel Xeon).", "r²SCAN+rVV10 single point of a slab in our DFT code, 3 runs (348 atoms): 612 to 891 s each on 60 vCPUs (AMD EPYC, Intel Xeon).", "r²SCAN+rVV10 relaxation of a slab in our DFT code, 4 runs (120 to 228 atoms): 251 to 673 s each on 16 vCPUs (Intel Xeon).", "r²SCAN+rVV10 single point of a slab in our DFT code, 4 runs (120 to 228 atoms): 308 to 484 s each on 16 vCPUs (Intel Xeon).", "r²SCAN+rVV10 relaxation of a slab in our DFT code, with no result as it stopped with an error, 6 runs: 499 to 668 s each on 16 vCPUs (Intel Xeon)."]}